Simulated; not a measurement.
{"material": "Pnma Ni₂Si(100) on Pnma BaSi₂O₅(100)", "family": "metals on semiconductors and insulators", "design": {"substrate": "BaSi2O5", "film": "Ni2Si", "fit": 1}, "method": "One abrupt interface between two stoichiometric slabs in vacuum, at 0 K, with the film strained to the substrate. Indices are on the axes of each space group's standard setting. Each crystal was relaxed beforehand in r²SCAN+rVV10 in VASP. The learned potential PET-MAD ranked its faces and endings, and with D3 chose the arrangement, and but for magnetic metals and some other magnets set the film's thinning and inner displacements and each slab's far face, which DFT holds as they are. r²SCAN+rVV10 in our DFT code (PAW, 480 eV, dipole correction) relaxed up to 6 Å on each side of the interface, and the same atoms of each slab alone, for up to three pairs of endings. The values are those of the pair with the highest work of separation less the cost of its two cuts, which is the potential's less what the bare slabs gain in DFT. Band edges are those of the unstrained bulk crystals in HSE06, plus any spin–orbit shift from r²SCAN in VASP, lined up by the atoms' potentials in each slab's middle, and followed to the interface along any field there.", "check_against_measurements": {"summary": "The barriers were compared with published measurements on 249 pairs, whatever face was measured and with a pair's two barriers related by its measured gap, and were 0.45 eV off for electrons and 0.53 for holes (root mean square), with the largest misses on wide gaps. Their differences between two substrates under one metal beat predicting none, though for electrons only narrowly without the gaps of over 5 eV, but those between two metals on one substrate didn't: they were 0.44 eV off against 0.38, though 70% of those measured at 0.2 eV or more had the right sign. The works were compared with those of 62 pairs, mostly from liquid drops on ceramics or glass and then raised by 28% (the median by which the solid metals' calculated surface energies exceed their liquids' measured surface tensions), and were 0.76 J/m² too high on average, most of all on nitrides, SiC and diamond, and their differences were worse than predicting none (1.04 against 0.54 J/m²). The dipole is unchecked. Where two metals' barriers were calculated to differ by 0.65 eV or more, the measured difference was typically a third of that, so a ranking of metals is the calculation's, and may not hold in real contacts. The 25 electron barriers that were calculated at 0.6 eV or less, with 1.5 eV or more for holes, were 0.5 eV too low on average. About a fifth of the library was added after this comparison: most of its magnets, ordered alloys and semimetals, every crystal of over 24 atoms, and those with Pr, Nd or a noble gas. Eleven electron barriers with those metals, seven of them Cr's, were then 0.77 eV off, or 0.43 without Cr on BN, which was 2.2 eV too low. Three more were stopped unfinished.", "properties": {"electron barrier": {"bar": "missed, with an error in a change of substrate of 0.63 eV, against a bar of 0.40 and 1.31 for predicting no change", "least_change_taken_as_resolved": "0.65 eV"}, "hole barrier": {"bar": "missed, with an error in a change of substrate of 0.80 eV, against a bar of 0.40 and 1.71 for predicting no change", "least_change_taken_as_resolved": "0.8 eV"}}, "failed": {"a barrier's change between two metals on one substrate": "an error of 0.44 eV, against a bar of 0.40 and 0.38 for predicting no change", "work of separation": "an error in a change of 1.04 J/m², against a bar of 0.45 and 0.54 for predicting no change"}}, "known_limit": "Against measurements of liquid metals on crystals with a gap, this method's works of separation did worse than predicting no change. They are those of ideal, clean faces, and can be many times the measured ones, above all on diamond, SiC and nitrides.", "warnings": ["Only those faces of BaSi₂O₅ that have small cells were tried, so it may have one of lower energy.", "Nothing tests how far the two crystals would react in time, or whether this interface could be grown. Other faces, endings or oxygen contents can give very different values."], "substrate": {"formula": "BaSi2O5", "space_group": "Pnma", "lattice_lengths_A": [13.518, 7.658, 4.581], "face": "(100)", "cells_in_the_ending": 1, "outer_planes_before_relaxing": "Ba, O₂ at 0.6 Å, Si₂O at 1.8 Å, O₂ at 2.4 Å", "on_the_relaxed_bare_face": "each element's outermost atom lies at a depth of 0.0 Å for Ba, 0.3 Å for O and 1.6 Å for Si", "hse06_gap_eV": 6.68, "r2scan_rvv10_gap_without_spin_orbit_coupling_eV": 5.45, "spin_orbit_coupling_included": true, "bare_ionisation_energy_eV": 6.08, "bare_electron_affinity_eV": -0.61}, "film": {"formula": "Ni2Si", "space_group": "Pnma", "lattice_lengths_A": [4.913, 3.698, 6.996], "face": "(100)", "cells_in_the_ending": 1, "outer_planes_before_relaxing": "Ni, NiSi at 0.7 Å, NiSi at 1.3 Å, Ni at 2.0 Å", "on_the_relaxed_bare_face": "each element's outermost atom lies at a depth of 0.0 Å for Ni and 0.6 Å for Si", "note": "The lattice lengths are the unstrained crystal's, and the bare levels the strained film's.", "bare_work_function_eV": 4.75}, "fit": "4 cells of Ni₂Si(100) on 3 of BaSi₂O₅(100), with [010] along [010], in 105.2 Å² and 264 atoms; the film is strained by +3.5% and −1.8% in the plane and −0.7% along its normal", "values": {"electron_barrier_eV": 2.65, "hole_barrier_eV": 4.03, "work_of_separation_J_per_m2": 0.74, "shortest_distance_across_A": 2.02, "interface_dipole_eV": 2.7}, "standard_errors": {}, "definitions": {"electron_barrier_eV": "The substrate's conduction edge less the Fermi level.", "hole_barrier_eV": "The Fermi level less the substrate's valence edge.", "work_of_separation_J_per_m2": "The energy to part the interface into two relaxed slabs, with the film still strained.", "shortest_distance_across_A": "The shortest distance between an atom of the substrate and one of the film.", "interface_dipole_eV": "How far joining raises the film's levels against the substrate's, from where a common vacuum level puts them."}, "search": ["the learned potential PET-MAD, with D3's dispersion, relaxed 48 placings of 3 pairs of endings, and has a work of separation of 0.89 J/m² for this one", "BaSi₂O₅ ends, before relaxing and in one cell of its face, in Ba, O₂ at 0.6 Å, Si₂O at 1.8 Å, O₂ at 2.4 Å", "Ni₂Si ends, before relaxing and in one cell of its face, in Ni, NiSi at 0.7 Å, NiSi at 1.3 Å, Ni at 2.0 Å"], "other_endings": ["in the same DFT with Ni₂Si ending in Ni, Ni at 0.4 Å, NiSi at 1.1 Å, NiSi at 1.7 Å, which ranks 0.06 J/m² behind: electron barrier 2.71 eV, hole barrier 3.97 eV, dipole +2.49 eV and work of separation 0.72 J/m², with a bare work function of 4.59 eV for Ni₂Si and Ni–O nearest across (its joined cell's furthest atom, of Ni, moved 1.48 Å; less sure, for a rearranged joined cell)", "in the same DFT with Ni₂Si ending in NiSi, NiSi at 0.7 Å, Ni at 1.4 Å, Ni at 1.8 Å, which ranks 0.32 J/m² behind: electron barrier 1.99 eV, hole barrier 4.69 eV, dipole +3.19 eV and work of separation 0.48 J/m², with a bare work function of 4.57 eV for Ni₂Si and Si–O nearest across (its joined cell's furthest atom, of Ba, moved 0.49 Å)"], "bonding": "shortest distance across 2.02 Å (Ni–O, the film's atom first); contacts within 1.17 times their covalent radii and 0.7 Å of both atoms' shortest: Ni–O 3.8 per nm² at 2.02–2.06 Å, Si–Ba 5.7 per nm² at 3.15–3.70 Å, Ni–Ba 6.7 per nm² at 3.34–3.68 Å", "structure": {"cell_A": [[0.0, 7.658, 0.0], [-13.742, 0.0, 0.0], [0.0, 0.0, 46.08]], "symbols": "Ba O O O Si Si O O O O Si Si O O O Ba Ba O O O Si Si O O O O Si Si O O O Ba Ba O O O Si Si O O O O Si Si O O O Ba Ba O O O Si Si O O O O Si Si O O O Ba Ba O O O Si Si O O O O Si Si O O O Ba Ba O O O Si Si O O O O Si Si O O O Ba Ba O O O Si Si O O O O Si Si O O O Ba Ba O O O Si Si O O O O Si Si O O O Ba Ba O O O Si Si O O O O Si Si O O O Ba Ni Ni Si Si Ni Ni Ni Ni Si Si Ni Ni Ni Ni Si Si Ni Ni Ni Ni Si Si Ni Ni Ni Ni Si Si Ni Ni Ni Ni Si Si Ni Ni Ni Ni Si Si Ni Ni Ni Ni Si Si Ni Ni Ni Ni Si Si Ni Ni Ni Ni Si Si Ni Ni Ni Ni Si Si Ni Ni Ni Ni Si Si Ni Ni Ni Ni Si Si Ni Ni Ni Ni Si Si Ni Ni Ni Ni Si Si Ni Ni Ni Ni Si Si Ni Ni Ni Ni Si Si Ni Ni Ni Ni Si Si Ni Ni Ni Ni Si Si Ni Ni Ni Ni Si Si Ni Ni", "substrate_atoms": 144, "positions_from_the_learned_potential_A": [[-5.9, 1.92, 7.09], [-7.98, 3.42, 7.44], [-7.98, 0.41, 7.44], [-8.96, 5.74, 8.42], [-8.51, 7.28, 8.7], [-8.51, 4.21, 8.7], [-5.28, 3.43, 9.22], [-5.28, 0.41, 9.23], [-7.57, 4.27, 10.05], [-7.57, 7.21, 10.05], [-6.24, 0.36, 10.55], [-6.24, 3.47, 10.55], [-6.68, 1.92, 10.83], [-5.66, 4.11, 11.87], [-5.66, 7.38, 11.87], [-8.17, 5.74, 12.44], [-5.58, 1.91, 13.61], [-8.08, 3.55, 14.18], [-8.08, 0.28, 14.18], [-7.01, 5.74, 15.21], [-7.49, 7.29, 15.5], [-7.49, 4.2, 15.5], [-6.17, 3.38, 16.0], [-6.17, 0.45, 16.0], [-8.46, 4.28, 16.82], [-8.46, 7.21, 16.82], [-5.2, 0.37, 17.31], [-5.2, 3.46, 17.31], [-4.72, 1.91, 17.61], [-5.79, 4.11, 18.63], [-5.79, 7.38, 18.63], [-7.87, 5.74, 19.2], [-5.87, 1.91, 20.37], [-7.88, 3.55, 20.88], [-7.88, 0.28, 20.88], [-8.97, 5.74, 21.9], [-8.49, 7.29, 22.17], [-8.49, 4.2, 22.17], [-5.15, 3.34, 23.23], [-5.14, 0.49, 23.24], [-7.53, 4.3, 23.48], [-7.52, 7.19, 23.48], [-6.4, 0.42, 24.25], [-6.4, 3.4, 24.25], [-7.01, 1.91, 24.37], [-6.17, 4.09, 25.67], [-6.17, 7.39, 25.67], [-8.46, 5.74, 25.54], [-1.32, 1.92, 7.09], [-3.4, 3.42, 7.44], [-3.4, 0.41, 7.44], [-4.38, 5.74, 8.42], [-3.93, 7.28, 8.7], [-3.93, 4.21, 8.7], [-0.7, 3.43, 9.22], [-0.7, 0.41, 9.23], [-2.99, 4.27, 10.05], [-2.99, 7.21, 10.05], [-1.66, 0.36, 10.55], [-1.66, 3.47, 10.55], [-2.1, 1.92, 10.83], [-1.08, 4.11, 11.87], [-1.08, 7.38, 11.87], [-3.58, 5.74, 12.44], [-1.0, 1.91, 13.61], [-3.5, 3.55, 14.18], [-3.5, 0.28, 14.18], [-2.43, 5.74, 15.21], [-2.91, 7.29, 15.5], [-2.91, 4.2, 15.5], [-1.59, 3.38, 16.0], [-1.59, 0.45, 16.0], [-3.88, 4.28, 16.82], [-3.88, 7.21, 16.82], [-0.62, 0.37, 17.31], [-0.62, 3.46, 17.31], [-0.14, 1.91, 17.61], [-1.21, 4.11, 18.63], [-1.21, 7.38, 18.63], [-3.29, 5.74, 19.2], [-1.29, 1.91, 20.37], [-3.39, 3.65, 21.25], [-3.39, 0.18, 21.25], [-4.42, 5.74, 22.58], [-3.88, 7.29, 22.64], [-3.88, 4.2, 22.64], [-0.67, 3.39, 22.9], [-0.66, 0.44, 22.9], [-2.84, 4.24, 23.94], [-2.84, 7.25, 23.94], [-1.46, 0.41, 24.33], [-1.47, 3.42, 24.33], [-1.95, 1.91, 24.64], [-0.7, 4.08, 25.55], [-0.7, 7.41, 25.56], [-4.01, 5.74, 25.88], [-10.48, 1.92, 7.09], [-12.56, 3.42, 7.44], [-12.56, 0.41, 7.44], [-13.54, 5.74, 8.42], [-13.09, 7.28, 8.7], [-13.09, 4.21, 8.7], [-9.86, 3.43, 9.22], [-9.86, 0.41, 9.23], [-12.15, 4.27, 10.05], [-12.15, 7.21, 10.05], [-10.82, 0.36, 10.55], [-10.82, 3.47, 10.55], [-11.26, 1.92, 10.83], [-10.24, 4.11, 11.87], [-10.24, 7.38, 11.87], [-12.75, 5.74, 12.44], [-10.16, 1.91, 13.61], [-12.66, 3.55, 14.18], [-12.66, 0.28, 14.18], [-11.59, 5.74, 15.21], [-12.07, 7.29, 15.5], [-12.07, 4.2, 15.5], [-10.75, 3.38, 16.0], [-10.75, 0.45, 16.0], [-13.04, 4.28, 16.82], [-13.04, 7.21, 16.82], [-9.78, 0.37, 17.31], [-9.78, 3.46, 17.31], [-9.3, 1.91, 17.61], [-10.37, 4.11, 18.63], [-10.37, 7.38, 18.63], [-12.45, 5.74, 19.2], [-10.46, 1.91, 20.37], [-12.69, 3.51, 20.88], [-12.69, 0.32, 20.88], [-13.68, 5.74, 21.9], [-13.18, 7.28, 22.21], [-13.18, 4.21, 22.2], [-9.8, 3.36, 22.64], [-9.8, 0.47, 22.65], [-12.07, 4.34, 23.38], [-12.06, 7.14, 23.38], [-10.84, 0.43, 23.91], [-10.84, 3.4, 23.91], [-11.45, 1.91, 24.02], [-10.29, 4.04, 25.23], [-10.29, 7.45, 25.23], [-12.36, 5.74, 25.65], [-3.58, 1.93, 38.99], [-12.89, 1.93, 38.35], [-1.4, 1.93, 38.31], [-4.81, 3.84, 38.29], [-2.6, 3.84, 37.7], [-0.22, 3.84, 37.21], [-4.14, 1.93, 36.71], [-1.75, 1.92, 36.03], [-13.23, 1.93, 36.0], [-2.93, 3.84, 35.46], [-5.2, 3.84, 35.41], [-0.71, 3.84, 34.71], [-3.68, 1.92, 34.33], [-12.94, 1.91, 33.69], [-1.47, 1.92, 33.55], [-4.91, 3.84, 33.13], [-2.64, 3.83, 32.98], [-0.25, 3.83, 32.3], [-4.11, 1.92, 31.96], [-1.74, 1.92, 31.24], [-13.21, 1.92, 31.17], [-2.89, 3.83, 30.68], [-5.18, 3.83, 30.7], [-0.66, 3.82, 29.86], [-3.66, 1.92, 29.5], [-12.99, 1.92, 28.9], [-1.45, 1.92, 28.37], [-4.86, 3.8, 28.48], [-2.64, 3.84, 28.35], [-0.35, 3.8, 27.47], [-10.45, 1.93, 38.99], [-6.02, 1.93, 38.35], [-8.27, 1.93, 38.31], [-11.68, 3.84, 38.29], [-9.47, 3.84, 37.7], [-7.09, 3.84, 37.21], [-11.01, 1.93, 36.71], [-8.62, 1.92, 36.03], [-6.35, 1.93, 36.0], [-9.8, 3.84, 35.46], [-12.07, 3.84, 35.41], [-7.58, 3.84, 34.71], [-10.56, 1.92, 34.33], [-6.07, 1.91, 33.69], [-8.34, 1.92, 33.55], [-11.78, 3.84, 33.13], [-9.51, 3.83, 32.98], [-7.14, 3.84, 32.3], [-11.0, 1.92, 31.95], [-8.64, 1.92, 31.24], [-6.36, 1.92, 31.26], [-9.77, 3.83, 30.63], [-12.04, 3.83, 30.64], [-7.54, 3.79, 29.86], [-10.58, 1.92, 29.45], [-6.05, 1.92, 29.03], [-8.22, 1.92, 28.3], [-11.82, 3.8, 28.37], [-9.5, 3.82, 28.28], [-6.91, 3.79, 27.53], [-3.58, 5.76, 38.99], [-12.89, 5.75, 38.35], [-1.4, 5.76, 38.31], [-4.81, 0.01, 38.29], [-2.6, 0.01, 37.7], [-0.22, 0.01, 37.21], [-4.14, 5.76, 36.71], [-1.75, 5.75, 36.03], [-13.23, 5.76, 36.0], [-2.93, 0.01, 35.46], [-5.2, 0.01, 35.41], [-0.71, 0.01, 34.71], [-3.68, 5.75, 34.33], [-12.94, 5.74, 33.69], [-1.47, 5.75, 33.55], [-4.91, 0.01, 33.13], [-2.64, 7.66, 32.98], [-0.25, 0.0, 32.3], [-4.11, 5.75, 31.96], [-1.73, 5.75, 31.22], [-13.21, 5.75, 31.19], [-2.89, 0.0, 30.68], [-5.18, 0.0, 30.7], [-0.66, 0.02, 29.86], [-3.69, 5.75, 29.51], [-12.97, 5.75, 28.91], [-1.44, 5.75, 28.49], [-4.86, 0.04, 28.48], [-2.64, 7.66, 28.35], [-0.35, 0.03, 27.47], [-10.45, 5.76, 38.99], [-6.02, 5.75, 38.35], [-8.27, 5.76, 38.31], [-11.68, 0.01, 38.29], [-9.47, 0.01, 37.7], [-7.09, 0.01, 37.21], [-11.01, 5.76, 36.71], [-8.62, 5.75, 36.03], [-6.35, 5.76, 36.0], [-9.8, 0.01, 35.46], [-12.07, 0.01, 35.41], [-7.58, 0.01, 34.71], [-10.56, 5.75, 34.33], [-6.07, 5.74, 33.69], [-8.34, 5.75, 33.55], [-11.78, 0.01, 33.13], [-9.51, 7.66, 32.98], [-7.14, 7.65, 32.3], [-10.99, 5.75, 31.95], [-8.63, 5.75, 31.2], [-6.35, 5.75, 31.22], [-9.77, 0.01, 30.63], [-12.04, 0.0, 30.64], [-7.54, 0.05, 29.86], [-10.6, 5.75, 29.45], [-6.05, 5.75, 28.97], [-8.31, 5.75, 28.71], [-11.82, 0.04, 28.36], [-9.5, 0.02, 28.28], [-6.91, 0.05, 27.53]], "relaxed_positions_A": [[-5.9, 1.92, 7.09], [-7.98, 3.42, 7.44], [-7.98, 0.41, 7.44], [-8.96, 5.74, 8.42], [-8.51, 7.28, 8.7], [-8.51, 4.21, 8.7], [-5.28, 3.43, 9.22], [-5.28, 0.41, 9.23], [-7.57, 4.27, 10.05], [-7.57, 7.21, 10.05], [-6.24, 0.36, 10.55], [-6.24, 3.47, 10.55], [-6.68, 1.92, 10.83], [-5.66, 4.11, 11.87], [-5.66, 7.38, 11.87], [-8.17, 5.74, 12.44], [-5.58, 1.91, 13.61], [-8.08, 3.55, 14.18], [-8.08, 0.28, 14.18], [-7.01, 5.74, 15.21], [-7.49, 7.29, 15.5], [-7.49, 4.2, 15.5], [-6.17, 3.38, 16.0], [-6.17, 0.45, 16.0], [-8.46, 4.28, 16.82], [-8.46, 7.21, 16.82], [-5.2, 0.37, 17.31], [-5.2, 3.46, 17.31], [-4.72, 1.91, 17.61], [-5.79, 4.11, 18.63], [-5.79, 7.38, 18.63], [-7.87, 5.74, 19.2], [-5.87, 1.91, 20.37], [-7.89, 3.55, 20.83], [-7.89, 0.28, 20.83], [-8.97, 5.74, 21.83], [-8.49, 7.29, 22.13], [-8.49, 4.2, 22.13], [-5.14, 3.35, 23.19], [-5.14, 0.48, 23.2], [-7.53, 4.3, 23.43], [-7.52, 7.19, 23.43], [-6.41, 0.42, 24.22], [-6.41, 3.41, 24.22], [-7.01, 1.92, 24.32], [-6.18, 4.11, 25.63], [-6.18, 7.38, 25.63], [-8.48, 5.74, 25.52], [-1.32, 1.92, 7.09], [-3.4, 3.42, 7.44], [-3.4, 0.41, 7.44], [-4.38, 5.74, 8.42], [-3.93, 7.28, 8.7], [-3.93, 4.21, 8.7], [-0.7, 3.43, 9.22], [-0.7, 0.41, 9.23], [-2.99, 4.27, 10.05], [-2.99, 7.21, 10.05], [-1.66, 0.36, 10.55], [-1.66, 3.47, 10.55], [-2.1, 1.92, 10.83], [-1.08, 4.11, 11.87], [-1.08, 7.38, 11.87], [-3.58, 5.74, 12.44], [-1.0, 1.91, 13.61], [-3.5, 3.55, 14.18], [-3.5, 0.28, 14.18], [-2.43, 5.74, 15.21], [-2.91, 7.29, 15.5], [-2.91, 4.2, 15.5], [-1.59, 3.38, 16.0], [-1.59, 0.45, 16.0], [-3.88, 4.28, 16.82], [-3.88, 7.21, 16.82], [-0.62, 0.37, 17.31], [-0.62, 3.46, 17.31], [-0.14, 1.91, 17.61], [-1.21, 4.11, 18.63], [-1.21, 7.38, 18.63], [-3.29, 5.74, 19.2], [-1.29, 1.91, 20.37], [-3.39, 3.64, 21.2], [-3.39, 0.19, 21.2], [-4.42, 5.74, 22.5], [-3.87, 7.29, 22.61], [-3.87, 4.2, 22.61], [-0.67, 3.39, 22.85], [-0.67, 0.44, 22.85], [-2.83, 4.26, 23.89], [-2.83, 7.23, 23.89], [-1.46, 0.41, 24.29], [-1.47, 3.42, 24.29], [-1.98, 1.92, 24.57], [-0.66, 4.06, 25.5], [-0.66, 7.43, 25.5], [-4.05, 5.74, 25.88], [-10.48, 1.92, 7.09], [-12.56, 3.42, 7.44], [-12.56, 0.41, 7.44], [-13.54, 5.74, 8.42], [-13.09, 7.28, 8.7], [-13.09, 4.21, 8.7], [-9.86, 3.43, 9.22], [-9.86, 0.41, 9.23], [-12.15, 4.27, 10.05], [-12.15, 7.21, 10.05], [-10.82, 0.36, 10.55], [-10.82, 3.47, 10.55], [-11.26, 1.92, 10.83], [-10.24, 4.11, 11.87], [-10.24, 7.38, 11.87], [-12.75, 5.74, 12.44], [-10.16, 1.91, 13.61], [-12.66, 3.55, 14.18], [-12.66, 0.28, 14.18], [-11.59, 5.74, 15.21], [-12.07, 7.29, 15.5], [-12.07, 4.2, 15.5], [-10.75, 3.38, 16.0], [-10.75, 0.45, 16.0], [-13.04, 4.28, 16.82], [-13.04, 7.21, 16.82], [-9.78, 0.37, 17.31], [-9.78, 3.46, 17.31], [-9.3, 1.91, 17.61], [-10.37, 4.11, 18.63], [-10.37, 7.38, 18.63], [-12.45, 5.74, 19.2], [-10.46, 1.91, 20.37], [-12.7, 3.51, 20.82], [-12.7, 0.32, 20.82], [-13.69, 5.74, 21.84], [-13.19, 7.28, 22.16], [-13.19, 4.2, 22.16], [-9.81, 3.36, 22.59], [-9.8, 0.47, 22.59], [-12.07, 4.35, 23.31], [-12.06, 7.13, 23.31], [-10.85, 0.42, 23.86], [-10.85, 3.41, 23.86], [-11.47, 1.92, 23.95], [-10.31, 4.06, 25.17], [-10.31, 7.43, 25.18], [-12.38, 5.74, 25.6], [-3.57, 1.93, 39.03], [-12.88, 1.92, 38.39], [-1.39, 1.93, 38.36], [-4.8, 3.84, 38.34], [-2.6, 3.84, 37.75], [-0.21, 3.84, 37.25], [-4.13, 1.93, 36.76], [-1.74, 1.92, 36.08], [-13.22, 1.93, 36.05], [-2.93, 3.83, 35.5], [-5.19, 3.84, 35.45], [-0.7, 3.83, 34.75], [-3.68, 1.92, 34.38], [-12.94, 1.91, 33.73], [-1.46, 1.92, 33.59], [-4.9, 3.84, 33.17], [-2.63, 3.83, 33.03], [-0.2, 3.83, 32.31], [-4.17, 1.92, 31.97], [-1.76, 1.92, 31.32], [-13.25, 1.92, 31.13], [-2.88, 3.83, 30.71], [-5.17, 3.83, 30.7], [-0.69, 3.82, 29.88], [-3.64, 1.92, 29.52], [-12.96, 1.92, 28.9], [-1.42, 1.92, 28.32], [-4.86, 3.78, 28.48], [-2.63, 3.84, 28.36], [-0.31, 3.81, 27.47], [-10.45, 1.93, 39.03], [-6.01, 1.92, 38.39], [-8.26, 1.93, 38.36], [-11.67, 3.84, 38.34], [-9.47, 3.84, 37.75], [-7.08, 3.84, 37.25], [-11.0, 1.93, 36.76], [-8.62, 1.92, 36.08], [-6.35, 1.93, 36.05], [-9.8, 3.83, 35.5], [-12.06, 3.84, 35.45], [-7.57, 3.83, 34.75], [-10.55, 1.92, 34.38], [-6.07, 1.91, 33.73], [-8.34, 1.92, 33.59], [-11.77, 3.84, 33.17], [-9.5, 3.83, 33.03], [-7.1, 3.84, 32.33], [-11.06, 1.92, 31.95], [-8.66, 1.92, 31.32], [-6.4, 1.92, 31.22], [-9.77, 3.82, 30.66], [-12.04, 3.83, 30.6], [-7.55, 3.79, 29.89], [-10.55, 1.92, 29.44], [-6.04, 1.92, 29.02], [-8.18, 1.92, 28.18], [-11.81, 3.79, 28.32], [-9.47, 3.82, 28.31], [-6.9, 3.83, 27.55], [-3.57, 5.75, 39.03], [-12.88, 5.75, 38.39], [-1.39, 5.76, 38.36], [-4.8, 0.01, 38.34], [-2.6, 0.01, 37.75], [-0.21, 0.01, 37.25], [-4.13, 5.75, 36.76], [-1.74, 5.75, 36.08], [-13.22, 5.75, 36.05], [-2.93, 0.01, 35.5], [-5.19, 0.01, 35.45], [-0.7, 0.01, 34.75], [-3.68, 5.75, 34.38], [-12.94, 5.74, 33.73], [-1.46, 5.75, 33.59], [-4.9, 0.01, 33.17], [-2.63, 7.66, 33.03], [-0.2, -0.0, 32.31], [-4.16, 5.75, 31.97], [-1.74, 5.75, 31.31], [-13.24, 5.75, 31.13], [-2.88, 0.0, 30.71], [-5.17, 0.0, 30.7], [-0.69, 0.01, 29.88], [-3.63, 5.75, 29.53], [-12.91, 5.75, 28.9], [-1.38, 5.75, 28.44], [-4.86, 0.05, 28.48], [-2.63, 7.66, 28.36], [-0.31, 0.02, 27.47], [-10.45, 5.75, 39.03], [-6.01, 5.75, 38.39], [-8.26, 5.76, 38.36], [-11.67, 0.01, 38.34], [-9.47, 0.01, 37.75], [-7.08, 0.01, 37.25], [-11.0, 5.75, 36.76], [-8.62, 5.75, 36.08], [-6.35, 5.75, 36.05], [-9.8, 0.01, 35.5], [-12.06, 0.01, 35.45], [-7.57, 0.01, 34.75], [-10.55, 5.75, 34.38], [-6.07, 5.74, 33.73], [-8.34, 5.75, 33.59], [-11.77, 0.01, 33.17], [-9.5, 7.66, 33.03], [-7.1, 7.65, 32.33], [-11.05, 5.75, 31.95], [-8.65, 5.75, 31.26], [-6.39, 5.75, 31.21], [-9.77, 0.01, 30.66], [-12.04, 0.0, 30.6], [-7.55, 0.05, 29.89], [-10.54, 5.75, 29.44], [-5.98, 5.75, 29.01], [-8.22, 5.75, 28.66], [-11.81, 0.05, 28.32], [-9.47, 0.01, 28.31], [-6.9, -0.0, 27.55]], "largest_force_eV_per_A": 0.05}, "run_times": ["structure search with the learned potential PET-MAD and D3 (264 atoms): 916 s on 16 vCPUs (AMD EPYC).", "r²SCAN+rVV10 potentials and edges of a bulk crystal in our DFT code (32 atoms): 9 s on 16 vCPUs (AMD EPYC).", "HSE06 band edges of a bulk crystal in our DFT code (32 atoms): 20 s on 60 vCPUs (Intel Xeon).", "r²SCAN+rVV10 relaxation of a slab in our DFT code, 7 runs (120 to 264 atoms): 120 to 1,898 s each on 16 vCPUs (AMD EPYC).", "r²SCAN+rVV10 single point of a slab in our DFT code, 7 runs (120 to 264 atoms): 90 to 562 s each on 16 vCPUs (AMD EPYC, Intel Xeon)."]}